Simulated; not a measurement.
{"property": "local vibrational modes of a defect", "host": "α-Al₂O₃", "formula": "Al2O3", "defect": "Mg on a site of Al paired with N on a site of O", "symbol": "Mg_Al–N_O", "charge": "+2", "space_group_of_the_host": "R-3c", "series": ["Local modes of N on a site of O paired with another defect, in α-Al₂O₃", "Local modes of Mg_Al–N_O in α-Al₂O₃, by charge", "Local modes of Mg_Al–N_O(+2) across hosts"], "method": "Every value is calculated by DFT, and not measured, in the plane-wave PAW program VASP 6.6.1, and is in the meta-GGA r²SCAN unless it's under another method's name. The cell has 80 sites, on the lattice of r²SCAN in our DFT code, with one mean-value k-point, a cutoff of 500 eV and the PAW files Al, Mg, N_GW_new and O_GW_new. Its charge has a uniform background, and its forces no correction for that. Each run began with a rough one in PBEsol, from neutral atoms, whose mismatch in charge can set off a BRMIX warning there. The form and spin that it starts from were the lowest at this charge in HSE06, in a search of many sites, shapes and spins in our DFT code, on an earlier build, in which this charge is stable for some Fermi levels. That leaves out states whose carrier spreads into the host's bands. Such a search misses a lower form in about 4% of cases. r²SCAN relaxed that start, and moved each light atom (N#2 and Mg#1) by ±0.02 Å along three axes. The other force constants began as the perfect supercell's in r²SCAN, with guessed springs for new bonds. Those that a local mode needs were then calculated, by further moves along it, until at least 95% of it lay along calculated moves. That analysis is by our own code. To compare methods, the screened hybrid HSE06 and the GGAs PBEsol and RPBE were each set to relax the defect in that cell, and to move it there along the highest of those modes, up to three (only the highest of a degenerate set), allowing for a small change in their shape. All keep that one lattice. Each method's own would change its values. There is no dispersion term, spin–orbit coupling, temperature or zero-point expansion of the lattice.", "lab_check": "For modes of heavier atoms, r²SCAN passed a check against 45 measured lines in semiconductors, with none in an oxide. It found no mode for one. Its harmonic values of the rest were 2.0% off on average and 9% at worst, and its changes between defects in one host were 8% off, with the right sign in 269 of the 270 that were over 3%. HSE06 was about 2% off, and PBEsol and RPBE 3 to 4% too low. Over both H and heavier atoms, 45 isotope shifts were 4.6% off. Most of the measured lines were read in abstracts, reviews and tables, and no mode in a gap of the host's bands was among them.", "known_error": "In 95 defects in oxides, nitrides and other crystals with wide gaps, a cell of about twice this size changed local modes by 0.5% on average and 2.6% at most, but for one that relaxed otherwise. A 2×2×2 k-mesh changed those of about 120 defects by 0.2% on average and 3% at most. Harder PAW files at 950 eV changed 115 defects' modes by 0.5% on average and 7% at most. Moving every atom changed three defects' by at most 0.2%. A mode near a band's edge can count as local in one cell and not in another, and one can be missed if it's weakly localised, above all in a gap, or if it lies mostly on a displaced neighbour. Under 1,000 cm⁻¹ HSE06's values, which come from its forces, are now and then rough. ", "definitions": "A local mode here lies outside the perfect crystal's phonon bands (over 1% above their top, or in a gap and 2.5% clear of them), and has at least 30% of its kinetic energy on the light atoms and their neighbours. The defect's other atoms may have modes of their own, which are given apart, and only where they were calculated and lie over 2% above the bands. The point group is that of the atoms within about 3 Å of the defect, to 0.05 Å. Modes that it makes degenerate are given as one, at their mean, since the cell's shape and its k-points can split them, and can lower the point group too. Wavenumbers are harmonic unless they're called anharmonic, and are for each element's commonest isotope. Whether a mode shows in infrared absorption or Raman scattering isn't calculated. A light atom's force constants and own wavenumbers are with every other atom held, along its three principal axes, and aren't lines of a spectrum. Its quartiles are those of the wavenumbers among which its kinetic energy along that axis is shared once all atoms move. Inside the host's bands these are rough, since they rest mostly on the perfect crystal's force constants, and are no sharp lines. A small v is a vacancy.", "structure_in_r²SCAN": {"shape": "One Mg lies on a 6-fold site of Al, with 5 O at 1.87 to 2.12 Å and 1 N at 2.13 Å. One N lies between the sites, with 2 O at 1.49 to 1.50 Å, 2 Al at 2.07 to 2.18 Å and 1 Mg at 2.13 Å. A 4-fold site of O is empty, 1.99 Å from the Mg and 1.13 Å from the N. Those two atoms are 2.13 Å apart. Of the host's other atoms, these have drawn apart: O–Al from 1.97 to 2.64 Å.", "point_group": "C1", "atoms_Å": {"Mg#1": "0.000 0.000 0.000", "N#2": "-0.499 2.066 0.090", "O#3": "-1.392 2.807 1.018", "O#4": "0.559 1.667 1.081", "O#5": "-0.803 -1.460 -0.845", "O#6": "1.718 0.338 -0.852", "O#7": "0.695 -1.144 1.445", "Al#8": "0.102 3.068 -1.616", "O#9": "-1.535 0.110 1.460", "Al#10": "-2.503 1.360 0.588"}, "largest_force_left_eV/Å": 0.009}, "electrons_in_r²SCAN": {"net_spin_μB": 0, "least_gap_within_one_spin_at_the_k_point_eV": 4.79, "energies_of_other_net_spins_above_it_unrelaxed_eV": {"2 μB": 4.02}}, "top_of_the_host's_phonon_bands_in_r²SCAN": "877 cm⁻¹, from the force constants of a perfect cell of 190 sites. Those lack the long-range field of the longest longitudinal optical waves, which may lie higher, or in a gap. Without that field a gap among the optical bands can also close, and a mode in it then isn't listed.", "local_modes": [{"r²SCAN_wavenumber_cm⁻¹": 907, "degeneracy": 1, "lies": "3% above the host's phonon bands, but so near them that the longest longitudinal optical waves, which the cell lacks, may reach it", "shares_of_its_kinetic_energy": {"N#2": 0.58, "O#3": 0.24, "O#4": 0.1}, "moves_for_a_longest_of_1": {"Mg#1": "-0.01 0.05 -0.02", "N#2": "0.23 -0.23 -0.95", "O#3": "-0.13 0.30 0.51", "O#4": "0.01 0.06 0.38", "O#6": "0.03 -0.04 -0.03", "O#7": "0.03 -0.01 0.04", "Al#8": "-0.01 -0.06 0.07", "O#9": "-0.01 -0.05 0.08", "Al#10": "-0.02 -0.05 -0.05"}, "changes_of_bonds_with_those_moves": {"N#2–O#3": 1.39, "N#2–O#4": 0.64, "N#2–Al#8": -0.83, "Mg#1–N#2": -0.36, "N#2–Al#10": 0.38, "Mg#1–O#4": 0.22}, "direction_of_N#2's_move": "19° from the c axis", "isotopes_in_r²SCAN": [{"change": "¹⁵N in place of ¹⁴N at N#2", "wavenumber_cm⁻¹": 890, "shift_cm⁻¹": -16.9}, {"change": "¹⁸O in place of ¹⁶O at O#3", "wavenumber_cm⁻¹": 895, "shift_cm⁻¹": -11.3}], "by_method_cm⁻¹": {"r²SCAN": 907, "HSE06": 977, "PBEsol": 903, "RPBE": 882}, "methods'_range_as_%_of_their_mean": 10.3}], "light_atoms_in_r²SCAN": [{"atom": "N#2", "neighbours_Å": {"O#3": 1.486, "O#4": 1.504, "Al#8": 2.068, "Mg#1": 2.127, "Al#10": 2.182}, "principal_axes": [{"axis": "-0.18 0.12 0.98", "force_constant_eV/Å²": 29.7, "own_wavenumber_cm⁻¹": 759, "quartiles_cm⁻¹": [450, 910, 910]}, {"axis": "-0.53 0.82 -0.20", "force_constant_eV/Å²": 21.9, "own_wavenumber_cm⁻¹": 652, "quartiles_cm⁻¹": [450, 740, 770]}, {"axis": "0.83 0.56 0.08", "force_constant_eV/Å²": 16.2, "own_wavenumber_cm⁻¹": 561, "quartiles_cm⁻¹": [410, 600, 650]}]}, {"atom": "Mg#1", "neighbours_Å": {"O#5": 1.869, "O#6": 1.947, "O#7": 1.97, "O#4": 2.064, "O#9": 2.121, "N#2": 2.127}, "principal_axes": [{"axis": "-0.34 -0.91 -0.25", "force_constant_eV/Å²": 25.2, "own_wavenumber_cm⁻¹": 534, "quartiles_cm⁻¹": [340, 500, 640]}, {"axis": "-0.41 -0.10 0.91", "force_constant_eV/Å²": 13.3, "own_wavenumber_cm⁻¹": 389, "quartiles_cm⁻¹": [250, 330, 440]}, {"axis": "-0.85 0.41 -0.33", "force_constant_eV/Å²": 12.7, "own_wavenumber_cm⁻¹": 379, "quartiles_cm⁻¹": [250, 310, 430]}]}], "bonds_by_method_Å": {"mean from N#2 to O#3 and O#4": {"r²SCAN": 1.495, "HSE06": 1.464, "PBEsol": 1.483, "RPBE": 1.503}, "Mg#1–O#5": {"r²SCAN": 1.869, "HSE06": 1.869, "PBEsol": 1.866, "RPBE": 1.863}}, "host_crystal": {"primitive_cell_Å": ["-4.7596 0.0000 0.0000", "2.3798 -4.1219 0.0000", "-2.3798 1.3740 4.3321"], "supercell_matrices": {"80 sites": [[-2, -2, 0], [-2, 0, 0], [0, 0, -2]]}}, "run_times": ["r²SCAN relaxation, force constants and local modes, in VASP, in the small cell (80 atoms): 1,670 s on 16 vCPUs (AMD EPYC).", "HSE06 relaxation and displacements, in VASP, in the small cell (80 atoms): 887 s on 16 vCPUs (AMD EPYC).", "PBEsol relaxation and displacements, in VASP, in the small cell (80 atoms): 218 s on 16 vCPUs (AMD EPYC).", "RPBE relaxation and displacements, in VASP, in the small cell (80 atoms): 178 s on 16 vCPUs (AMD EPYC).", "r²SCAN single point at another spin, in VASP, in the small cell (80 atoms): 130 s on 16 vCPUs (AMD EPYC)."]}